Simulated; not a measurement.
{"property": "how strain changes a point defect's energies", "host": "wurtzite GaN", "formula": "GaN", "defect": "B on a site of Ga paired with an interstitial Ga", "symbol": "B_Ga–Ga_i", "method": "Plane-wave PAW DFT, in a supercell of 300 sites with one k-point at Γ, Gaussian smearing of 0.01 eV and no symmetry, at 0 K and without vibrations, dispersion or spin–orbit coupling. Each charge starts from its own lowest site, structure and spin, which a search of many sites, rebonded shapes and random moves had found in r²SCAN and HSE06, without strain and with an older build. HSE06 relaxed the atoms to 0.005 eV/Å without strain, and to 0.01 at each strain of the series. DD-r²SCAN and r²SCAN each moved the atoms again, without strain. Each method has its own lattice and elastic constants, and its cutoff's middle is 510 eV in HSE06, 570 eV in DD-r²SCAN and 570 eV in r²SCAN. DD-r²SCAN is a dielectric-dependent global hybrid on r²SCAN, whose 18.4% of exact exchange is the inverse of r²SCAN's optical permittivity. G₀W₀ gives only the slope of the host's gap, on r²SCAN's orbitals and lattice and among 6×6×2 k-points, and warned that its gap or screening isn't converged. Each relaxed cell was searched for lower electronic states, with an open shell's net spin held. A strained one starts from the unstrained structure and magnetic order, so another form may come lower under strain. Dipoles come from the stress less the perfect supercell's, averaged over the defect's own symmetry. Charged formation energies have Kumagai and Oba's correction, with r²SCAN's static permittivity and its slope in the strain. Their dipoles take the band edge's own slope, in place of the program's estimated offset.", "known_error": "Against measurements, and as a share of their mean size, HSE06 missed the volumes of 12 dopants in Si, Ge, GaAs and diamond by 20% on average, the pressure shifts of 16 levels in Si, Ge, GaAs and InP by 19%, and the traceless dipoles of 6 defects in Si and diamond by 26%, with every clear sign right. Most of those levels' shifts are largely the band's own. No other host was checked, and so no oxide or nitride.", "definitions": "Strain and stress are positive in tension. The conventional cell's a lies along x and its b in the plane of x and y, and tensors are listed as xx, yy, zz, yz, xz and xy. The elastic dipole is minus the formation energy's slope in the strain, with the atoms' chemical potentials fixed. The relaxation volume is that energy's slope in the pressure, where 1 Å³ is 6.24 meV/GPa. It's the crystal's change of volume at a fixed number of sites. An atom's listed neighbours are only its nearest, and may leave out bonds that are over about a tenth longer. A charged defect's values depend on where its electrons go, and have the Fermi level tied to the valence band's top unless they name the conduction band. Where a strain splits either edge, dipoles and slopes take its mean, while the series takes the highest valence state and the lowest conduction one. Under biaxial strain the crystal is a film on the named plane with a free face, and under uniaxial stress a bar along the named direction with free sides, both by linear elasticity. Slopes are for the printed orientation under each equivalent plane or direction. The series takes at each sign the one that lowers the energy most, as if the defect could turn. Each charge is oriented and turned by itself, so the difference of two charges' printed slopes needn't be a level's. The values hold only for the printed form and its copies under the host's symmetry. Any form on an unlike site or along an unlike bond (basal instead of along c, or the reverse) wasn't strained, though it can lie close in energy and have slopes of the other sign.", "notes": ["By the search it can also take the charge -1 and +3, at which it wasn't strained."], "host_crystal": {"space_group": "P6_3mc", "a_b_c_Å": {"HSE06": [3.185, 3.185, 5.178], "DD-r²SCAN": [3.171, 3.171, 5.157], "r²SCAN": [3.184, 3.184, 5.184]}, "volume_per_atom_Å3": {"HSE06": 11.37, "DD-r²SCAN": 11.23, "r²SCAN": 11.38}, "bulk_modulus_GPa": {"HSE06": 199, "DD-r²SCAN": 209, "r²SCAN": 196}, "elastic_constants_in_HSE06_GPa": {"C11": 368, "C12": 134, "C13": 96, "C33": 402, "C44": 101, "C66": 117}, "band_gap_eV": {"HSE06": 3.22, "DD-r²SCAN": 3.81, "r²SCAN": 2.37}, "gap_under_pressure_meV_per_GPa": {"HSE06": 38.6, "DD-r²SCAN": 37.6, "r²SCAN": 35.7, "G₀W₀": 46.2}, "dipole_to_add_per_unit_charge_for_the_conduction_band_in_HSE06_eV": [5.9, 5.9, 11.2, 0.0, 0.0, 0.0]}, "states": [{"charge": 1, "net_spin_μB": 0, "structure_in_HSE06": {"point_group_within_0.1_Å": "m", "in_words": "One B has 1 N at 1.27 Å and 1 Ga at 1.94 Å, and lies 0.43 Å from a site of N, which in the perfect crystal has 4 neighbours at a mean 1.95 Å. One N lies between the sites, with 1 B at 1.27 Å and 3 Ga at 2.06 to 2.08 Å. The host's other largest moves are Ga by 0.43 Å and Ga by 0.34 Å.", "nearest_atoms_Å": ["N 0.51 -0.29 -0.24", "B -0.51 0.29 0.24", "Ga -2.09 1.21 0.90", "Ga -0.08 0.04 -2.18", "Ga -0.08 -2.02 0.78", "Ga 1.71 1.08 0.78"]}, "Bader_charges_and_volumes_in_HSE06": "B +0.91 e and 8.2 Å³; N -2.06 e and 13.8 Å³; the perfect host's Ga +1.69 e and 9.1 Å³; the perfect host's N -1.69 e and 13.7 Å³", "elastic_dipole_eV": {"HSE06": [22.2, 17.7, 12.5, 1.9, -3.3, -3.9], "DD-r²SCAN": [23.1, 18.4, 12.9, 2.0, -3.4, -4.1], "r²SCAN": [22.3, 17.9, 12.5, 1.9, -3.2, -3.8]}, "relaxation_volume_Å3": {"HSE06": 14.0, "DD-r²SCAN": 13.9, "r²SCAN": 14.3}, "relaxation_volume_with_the_Fermi_level_at_the_conduction_band_Å3": {"HSE06": 20.2, "DD-r²SCAN": 19.9, "r²SCAN": 20.0}, "slopes_of_the_formation_energy": {"meV_per_%_of_biaxial_strain": {"(0 0 1)": {"HSE06": -339, "DD-r²SCAN": -352, "r²SCAN": -343}}, "meV_per_%_of_strain_under_uniaxial_stress": {"[1 0 0], [0 1 0]": {"HSE06": -145, "DD-r²SCAN": -150, "r²SCAN": -145}, "[1 1 0]": {"HSE06": -56, "DD-r²SCAN": -56, "r²SCAN": -57}}}}, {"charge": 0, "net_spin_μB": 1, "structure_in_HSE06": {"point_group_within_0.04_Å": "m", "in_words": "One B has 1 N at 1.31 Å and 2 Ga at 2.00 to 2.02 Å, and lies 0.39 Å from a site of N, which in the perfect crystal has 4 neighbours at a mean 1.95 Å. One N lies between the sites, with 1 B at 1.31 Å and 2 Ga at 1.89 Å. The host's other largest moves are Ga by 0.34 Å and Ga by 0.34 Å. The largest moments, in μB, are 0.28 on N, 0.18 on B, 0.15 on Ga and 0.11 on Ga.", "nearest_atoms_Å": ["N -0.40 0.23 0.47", "B 0.40 -0.23 -0.47", "Ga -1.75 -1.08 0.56", "Ga 0.06 2.06 0.56", "Ga 0.17 -0.10 -2.46", "Ga 1.96 -1.13 0.43"]}, "Bader_charges_and_volumes_in_HSE06": "B +0.54 e and 8.8 Å³; N -1.94 e and 13.1 Å³", "elastic_dipole_eV": {"HSE06": [20.5, 17.7, 20.4, 1.1, -1.9, -2.4], "DD-r²SCAN": [21.1, 18.3, 21.2, 1.2, -2.0, -2.5], "r²SCAN": [20.4, 17.6, 20.1, 1.1, -1.9, -2.4]}, "relaxation_volume_Å3": {"HSE06": 15.7, "DD-r²SCAN": 15.5, "r²SCAN": 15.8}, "slopes_of_the_formation_energy": {"meV_per_%_of_biaxial_strain": {"(0 0 1)": {"HSE06": -284, "DD-r²SCAN": -291, "r²SCAN": -285}}, "meV_per_%_of_strain_under_uniaxial_stress": {"[1 0 0], [0 1 0]": {"HSE06": -115, "DD-r²SCAN": -117, "r²SCAN": -115}, "[1 1 0]": {"HSE06": -59, "DD-r²SCAN": -60, "r²SCAN": -59}}}}], "levels": [{"transition": "(+1/0)", "notes": ["In r²SCAN it lies outside the gap."], "above_the_valence_band_eV": {"HSE06": 3.04, "DD-r²SCAN": 3.25, "r²SCAN": 2.38}, "growth_of_its_distance_from_the_valence_band_meV_per_GPa": {"HSE06": 11, "DD-r²SCAN": 10, "r²SCAN": 9}, "growth_of_its_distance_from_the_conduction_band_meV_per_GPa": {"HSE06": 28, "DD-r²SCAN": 28, "r²SCAN": 26}}], "agreement_of_the_methods": "Each of the defect's volumes and slopes has 3 methods. Of the 11 that aren't close to zero, they agree on every sign, and their range is a median 3% of the largest size. They agree on the order of the charges' volumes.", "series_in_HSE06": {"hydrostatic_pressure": {"volume_change_%": [-1.5, 0.0, 1.5], "pressure_GPa": [3.09, 0.0, -2.88], "band_gap_eV": [3.341, 3.225, 3.11], "charge_+1": {"change_in_formation_energy_meV": [264, 0, -258], "the_same_at_the_conduction_band_meV": [380, 0, -372], "mean_distance_from_B_to_its_1_nearest_N_Å": [1.268, 1.269, 1.27]}, "charge_0": {"change_in_formation_energy_meV": [296, 0, -290], "mean_distance_from_B_to_its_1_nearest_N_Å": [1.314, 1.315, 1.316]}, "(+1/0)_above_the_valence_band_eV": [3.074, 3.042, 3.01]}, "biaxial_strain_on_(0 0 1)": {"strain_%": [-2.0, -1.0, 0.0, 1.0, 2.0], "stress_GPa": [-9.77, -4.71, 0.0, 4.37, 8.4], "volume_change_per_unit_strain": 1.52, "band_gap_eV": [3.321, 3.282, 3.225, 3.094, 2.944], "rise_of_the_valence_top_beyond_its_mean_slope_meV": [15, 4, 0, 62, 137], "charge_+1": {"change_in_formation_energy_meV": [690, 342, 0, -276, -536], "the_same_at_the_conduction_band_meV": [786, 399, 0, -407, -817], "mean_distance_from_B_to_its_1_nearest_N_Å": [1.265, 1.267, 1.269, 1.271, 1.273]}, "charge_0": {"change_in_formation_energy_meV": [548, 280, 0, -286, -574], "mean_distance_from_B_to_its_1_nearest_N_Å": [1.316, 1.315, 1.315, 1.316, 1.317]}, "(+1/0)_above_the_valence_band_eV": [2.9, 2.98, 3.042, 3.032, 3.004], "notes": ["At +2%, (+1/0) lies in the conduction band, so the charge 0 isn't stable in the gap there, though the supercell holds it."]}, "uniaxial_stress_along_[1 0 0]_unless_another_is_named": {"strain_%": [-1.0, 0.0, 1.0], "stress_GPa": [-3.15, 0.0, 3.02], "volume_change_per_unit_strain": 0.52, "band_gap_eV": [3.206, 3.225, 3.166], "rise_of_the_valence_top_beyond_its_mean_slope_meV": [39, 0, 36], "charge_+1": {"direction": ["[1 1 0]", null, "[1 0 0]"], "change_in_formation_energy_meV": [92, 0, -111], "the_same_at_the_conduction_band_meV": [73, 0, -170], "mean_distance_from_B_to_its_1_nearest_N_Å": [1.269, 1.269, 1.27]}, "charge_0": {"direction": ["[1 1 0]", null, "[1 0 0]"], "change_in_formation_energy_meV": [56, 0, -119], "mean_distance_from_B_to_its_1_nearest_N_Å": [1.314, 1.315, 1.315]}, "(+1/0)_above_the_valence_band_eV": [3.006, 3.042, 3.034]}}, "run_times": ["HSE06 relaxation and search for lower states of the perfect supercell, in the DFT code (300 atoms): 44 s on one H100.", "HSE06 relaxation and search for lower states, in the DFT code, 2 runs (301 atoms): 48 to 50 s each on one H100.", "HSE06 relaxations and searches for lower states under strain of the perfect supercell, in the DFT code, 4 runs (300 atoms): 83 to 145 s each on one H200.", "HSE06 relaxations and searches for lower states under strain, in the DFT code, 2 runs (301 atoms): 313 to 362 s each on one H100.", "DD-r²SCAN relaxation and search for lower states of the perfect supercell, in the DFT code (300 atoms): 58 s on one H200.", "DD-r²SCAN relaxation and search for lower states, in the DFT code, 2 runs (301 atoms): 68 to 77 s each on one H100.", "r²SCAN relaxation and search for lower states of the perfect supercell, in the DFT code (300 atoms): 103 s on 32 vCPUs (AMD EPYC).", "r²SCAN relaxation and search for lower states, in the DFT code, 2 runs (301 atoms): 133 to 393 s each on 32 vCPUs (AMD EPYC 9755)."]}